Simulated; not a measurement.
{"capacitor": "A film of polar (Pca2₁) Hf₀.₅Zr₀.₅O₂ (001), 8 cation planes thick, at the polar bulk's lattice, between Rh(110) electrodes, polarised upwards, with one O vacancy in the outermost layer at the top face", "model": "It's a periodic stack at 0 K, which starts as one domain with abrupt, coherent interfaces, though the search may move their outermost anions. One slab of the electrode joins the film's top to the next image's bottom, which shorts the capacitor. The cell's area is 79.2 Å², each plane has 6 of the film's cations, and the electrodes are strained onto it. The alloy is one ordered arrangement, with the same composition in every layer, so its gap can differ from a random alloy's. Unless a change is named, the film starts stoichiometric, with each face ending in half of a plane of O, one for each outermost cation. Polarisation is counted from the cubic fluorite's, with every O kept between its two planes of cations.", "method": "Plane-wave PAW DFT in VASP 6.6.1 at 520 eV, with 2 irreducible k-points, Gaussian smearing of 0.15 eV and no spin. For each face the learned potential PET-MAD proposed structures, from a basin-hopping search of the registry and the outermost atoms' places, at one orientation of the electrode. Where it found several low ones, they were ranked by three DFT steps each, in a film of 6 cation planes whose middle was held as in the bulk. The whole stack's atoms and its third cell vector were then relaxed in r²SCAN+rVV10, with PET-MAD proposing the steps. Every other method is a single point on that structure. In that relaxed stack PET-MAD tried 18 anions to take. After three DFT steps its best starts had 0.04 eV, 0.31 eV, 1.02 eV (from the unrelaxed site), 0.00 eV, 0.31 eV, 0.04 eV (from the unrelaxed site) and 0.04 eV over the one that was relaxed in r²SCAN+rVV10, as a neutral cell. The defect repeats every 79 Å² (1.3×10¹⁴ cm⁻²), with its nearest image 5.2 Å away. A defect can trade electrons with the electrodes, and a charged one is then a sheet of charge, which can cost more than a dilute one would. The O goes to O₂ at 0 K, with no zero-point energy or correction of the molecule's binding. Where atoms took each other's sites, the defect is given where it ended. The emptied site is carried with the cation planes beside it. The bands' shifts are those of the electrostatic potential at the cations. A barrier is the distance from the Fermi level to the film's band edge, extrapolated to its outermost cations along the straight line of the electrostatic potential at its middle's atoms, whose slope is the field. In a polar (001) fluorite that line is fitted with a tail from each face, which falls to 31% a plane, so its field is the one that the middle would have without the faces' distortions. r²SCAN+rVV10's edges are those of a crystal that repeats the film's middle, on a Γ-centred mesh and without spin–orbit coupling. A layer's offset is null where it lacks a fifth or more of the bulk's anions. The outermost layer has the O on both sides of the outermost cations.", "known_errors": "These energies have no measured values to be checked against. Faces of nearly the same energy can have very different barriers, and the search can miss a lower one. Between HfO₂, Hf₀.₅Zr₀.₅O₂ and ZrO₂ on one electrode, beyond the usual shift between those films, 30% of the barriers differed by over 0.25 eV (14% of their mean), and the worst by 2.5 eV, which can reverse the change on switching. So such a difference may come from the face that was found, and not from the film or electrode.", "numerical_checks": "The relaxation took 6 DFT points, and left a largest force of 0.020 eV/Å. A single point with spin ended with no moment over 0.05 µB.", "the_film's_bulk": {"lattice": "stress-free", "atoms_in_its_cell": 12, "that_cell's_r²SCAN+rVV10_edges_A": [5.245, 5.035, 5.057], "angles_deg": [90.0, 90.0, 90.0], "gaps_eV": {"r²SCAN+rVV10": 4.59, "PBEsol": 4.03, "LDA": 3.97, "RPBE": 4.14, "TASK": 5.33, "HSE06": 5.75}, "the_polar_phase's_r²SCAN+rVV10_polarisation_across_the_film_uC_per_cm2": 54.7, "its_PBEsol_optical_permittivity": 5.22}, "the_electrodes": {"crystal": "fcc Rh", "face": "Rh(110)", "r²SCAN+rVV10_bulk_a_b_c_A": [3.795, 3.795, 3.795], "principal_strains_to_fit_the_film_percent": [-0.5, -2.3], "atomic_planes": 7, "atoms_in_its_first_plane": {"Rh": 8}}, "energy_to_make_it_eV": {"r²SCAN+rVV10": 4.08, "PBEsol": 3.69, "LDA": 4.07, "RPBE": 3.29, "the_methods_agree_in_sign": "yes", "PBEsol_on_a_finer_k-mesh": 3.67}, "without_the_defect": {"outcome": "It stays polar, with 107% of the bulk's polarisation across its middle.", "r²SCAN+rVV10_barriers_at_the_bottom_and_top_eV": {"for_electrons": [2.28, 2.67], "for_holes": [2.33, 1.93]}, "r²SCAN+rVV10_upward_field_MV_per_cm": 2.3}, "r²SCAN+rVV10_surroundings": {"the_emptied_site": {"height_above_the_bottom_cation_plane_A": 17.98, "its_nearest_atoms_before_A": "Hf 2.00; Zr 2.03; Rh 2.16; O 2.74; O 2.78; O 2.79; O 2.85; O 2.91", "and_after_A": "Hf 1.78; O 1.96; Zr 2.07; Rh 2.18; O 2.54; O 2.83; O 2.90; Rh 2.95"}, "electrons_that_the_electrode's_own_atoms_gain_at_the_bottom_and_top_by_Bader": [0.06, 0.72], "cation_planes_from_the_bottom": {"height_A": [0.0, 2.51, 5.04, 7.57, 10.09, 12.61, 15.12, 17.54], "cations'_offset_above_their_layer's_anions_A": [null, 0.29, 0.3, 0.3, 0.3, 0.3, 0.32, null], "that_offset_in_the_bulk_A": [0.29, 0.29, 0.29, 0.29, 0.29, 0.29, 0.29, 0.29], "states_at_the_Fermi_level_per_eV_and_cation": [0.047, 0.0042, 0.00022, 1.7e-05, 4e-05, 0.00044, 0.0059, 0.11], "cations'_mean_Bader_charge_e": [2.59, 2.67, 2.67, 2.67, 2.67, 2.67, 2.66, 2.39], "that_offset_without_the_defect_A": [null, 0.3, 0.31, 0.31, 0.31, 0.32, 0.34, null], "the_defect's_shift_of_the_bands_against_the_Fermi_level_eV": [-0.07, -0.1, -0.15, -0.2, -0.24, -0.28, -0.29, -0.14]}}, "r²SCAN+rVV10_structure": {"formula": "O95Hf24Zr24Rh56", "cell_A": [[5.245, 0.0, 0.0], [0.005, 15.105, 0.0], [-1.911, 0.21, 30.652]], "only_these_atoms_are_printed": "those within 4.5 Å of the defect", "the_emptied_site_x_y_z_A": [4.56, 0.82, 17.98], "atoms_x_y_z_A": "Hf 5.06 14.94 15.04; Zr 2.47 2.68 15.13; O 0.81 1.57 15.46; O 3.74 1.09 16.22; O 3.92 13.67 16.39; O 1.28 14.19 16.42; O 3.90 3.64 16.44; O 1.22 3.92 16.53; Hf 5.22 2.30 17.24; Hf 0.13 12.62 17.51; Zr 2.77 14.91 17.74; O 1.74 1.52 17.84; Rh 1.83 13.36 19.68; Rh 4.40 2.14 19.70; Rh 1.79 2.19 19.75; Rh 4.43 13.57 19.75; Rh 0.49 0.26 21.01; Rh 3.11 0.27 21.04"}, "run_times": ["r²SCAN+rVV10 relaxation of the film's bulk crystal in VASP (12 atoms): 974 s on 32 vCPUs (AMD EPYC).", "r²SCAN+rVV10, PBEsol, LDA, RPBE, TASK band edges of the film's bulk crystal in VASP (12 atoms): 110 s on 32 vCPUs (AMD EPYC).", "HSE06 band edges of the film's bulk crystal in VASP (12 atoms): 2,856 s on 32 vCPUs (AMD EPYC).", "r²SCAN+rVV10 Berry phases and PBEsol optical permittivity of the film's bulk crystal in VASP (12 atoms): 1,084 s on 32 vCPUs (AMD EPYC).", "r²SCAN+rVV10 relaxation of an electrode's bulk crystal in VASP (4 atoms): 387 s on 16 vCPUs (AMD EPYC).", "r²SCAN+rVV10 relaxation and single points of a molecule in VASP (2 atoms): 313 s on 16 vCPUs (AMD EPYC).", "search for an interface's structure with the learned potential PET-MAD, 2 runs (128 atoms): 741 to 1,016 s each on 32 vCPUs (AMD EPYC).", "first relaxation of a capacitor with the learned potential PET-MAD, 8 runs (164 to 200 atoms): 18 to 25 s each on 8 vCPUs (AMD EPYC, Intel Xeon).", "r²SCAN+rVV10 relaxation of a capacitor in VASP, with steps from PET-MAD, 16 runs (164 to 200 atoms): 1,816 to 7,164 s each on 32 vCPUs (AMD EPYC, Intel Xeon).", "search for a defect's site with the learned potential PET-MAD, 3 runs (200 atoms): 119 to 208 s each on 32 vCPUs (AMD EPYC, Intel Xeon).", "r²SCAN+rVV10 single point of a capacitor in VASP, with Bader charges by critic2, 2 runs (199 to 200 atoms): 2,337 to 3,014 s each on 32 vCPUs (AMD EPYC, Intel Xeon).", "PBEsol, LDA, RPBE single points of a capacitor in VASP, 2 runs (199 to 200 atoms): 1,972 to 2,476 s each on 32 vCPUs (AMD EPYC, Intel Xeon).", "PBEsol single point of a capacitor in VASP, 2 runs (199 to 200 atoms): 1,130 to 2,175 s each on 32 vCPUs (AMD EPYC, Intel Xeon).", "r²SCAN+rVV10 single point of a capacitor with spin in VASP, 2 runs (199 to 200 atoms): 4,934 to 4,990 s each on 32 vCPUs (AMD EPYC).", "TASK single point of a capacitor in VASP (200 atoms): 2,529 s on 32 vCPUs (AMD EPYC).", "r²SCAN+rVV10 band edges and Berry phase of a crystal that repeats the film's middle in VASP (12 atoms): 90 s on 32 vCPUs (AMD EPYC)."]}